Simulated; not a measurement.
{"series": "Adsorption of oxidants on Ge(100)-(2×1), with one SH and one H on each dimer, and every SH on the same side of the row", "what_changes": "the oxidant", "about": "These values are gathered from the members' own records, and the series may have further members that aren't given here. A pair of members is compared in the methods that have both. The methods disagree on it if two put it in opposite orders, each by more than any stated margin, and it's otherwise too close to tell if one is within that margin. Signs are counted likewise. A percentage is null where the mean size is within the margin. Agreement between methods doesn't show that they're right.", "quantities": [{"quantity": "adsorption energy, in eV", "methods_and_checks": ["Plane-wave PAW DFT, with one adsorbate in a periodic slab's cell. A learned potential proposed the poses, r²SCAN+rVV10 relaxed the best, and the other functionals took its lowest structure, which they relaxed again on metals and left as it was elsewhere, so another form may be lower in them. Each value is for the lowest structure found in which the adsorbate stays whole, counted from the clean slab and the free adsorbate, and is negative for binding. A member that reacted in every start, or in effect in its lowest structure, is missing. Reactions weren't searched for and no barrier was calculated, so a member with no remark on a lower product may be only metastable too. Members can also differ in their cell, as each one's coverage shows, and unlike surfaces in their slab's thickness and in how fully they're ended."], "members": [{"member": "H2O", "note": "0.8 per nm²; hydrogen-bonded, reaching below the outermost atoms; its class is unchecked against measurements", "r²SCAN+rVV10": -0.47, "rev-vdW-DF2": -0.4, "RPBE-D3": -0.36, "HSE06-D3": -0.42, "ωB97M-V": -0.44}, {"member": "O2", "note": "0.8 per nm²; no bond to the surface; the search also met a lower product of a reaction, at -1.42 eV in r²SCAN+rVV10; its class is unchecked against measurements", "r²SCAN+rVV10": -0.11, "rev-vdW-DF2": -0.09, "RPBE-D3": -0.08, "HSE06-D3": -0.09, "ωB97M-V": -0.1}, {"member": "O3", "note": "0.8 per nm²; O bonded to the surface's Ge at 1.83 Å, hydrogen-bonded, with 1 Ge–Ge bond of the slab opened, reaching below the outermost atoms; the search also met a lower product of a reaction, at -5.80 eV in r²SCAN+rVV10; its class is unchecked against measurements", "r²SCAN+rVV10": -1.29, "rev-vdW-DF2": -1.22, "RPBE-D3": -0.84, "HSE06-D3": -1.06, "ωB97M-V": -1.26}], "agreement": {"margin": 0.05, "all methods": {"on_each_member's_sign": {"agree": 3, "disagree": 0}, "on_each_pair's_order": {"agree": 3, "disagree": 0}}, "rev-vdW-DF2 against r²SCAN+rVV10": {"on_each_member's_sign": {"agree": 3, "disagree": 0}, "on_each_pair's_order": {"agree": 3, "disagree": 0}, "mean_difference": 0.0533, "mean_absolute_difference_as_percent_of_the_mean_size": 8.6, "mean_absolute_difference_in_changes_between_members_as_percent_of_their_mean_size": 4.2}, "RPBE-D3 against r²SCAN+rVV10": {"on_each_member's_sign": {"agree": 3, "disagree": 0}, "on_each_pair's_order": {"agree": 3, "disagree": 0}, "mean_difference": 0.197, "mean_absolute_difference_as_percent_of_the_mean_size": 31.6, "mean_absolute_difference_in_changes_between_members_as_percent_of_their_mean_size": 35.6}, "HSE06-D3 against r²SCAN+rVV10": {"on_each_member's_sign": {"agree": 3, "disagree": 0}, "on_each_pair's_order": {"agree": 3, "disagree": 0}, "mean_difference": 0.1, "mean_absolute_difference_as_percent_of_the_mean_size": 16.0, "mean_absolute_difference_in_changes_between_members_as_percent_of_their_mean_size": 17.8}, "ωB97M-V against r²SCAN+rVV10": {"on_each_member's_sign": {"agree": 3, "disagree": 0}, "on_each_pair's_order": {"agree": 3, "disagree": 0}, "mean_difference": 0.0233, "mean_absolute_difference_as_percent_of_the_mean_size": 3.7, "mean_absolute_difference_in_changes_between_members_as_percent_of_their_mean_size": 1.7}}}]}